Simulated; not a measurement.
{"material": "P-6m2 MoC(10-11) on P-42₁m BaSe₃(101)", "family": "metals on semiconductors and insulators", "design": {"substrate": "BaSe3", "film": "MoC", "fit": 1}, "method": "One abrupt interface between two stoichiometric slabs in vacuum, at 0 K, with the film strained to the substrate. Indices are on the axes of each space group's standard setting. Each crystal was relaxed beforehand in r²SCAN+rVV10 in VASP. The learned potential PET-MAD ranked its faces and endings, and with D3 chose the arrangement, and but for magnetic metals and some other magnets set the film's thinning and inner displacements and each slab's far face, which DFT holds as they are. r²SCAN+rVV10 in our DFT code (PAW, 480 eV, dipole correction) relaxed up to 6 Å on each side of the interface, and the same atoms of each slab alone, for up to three pairs of endings. The values are those of the pair with the highest work of separation less the cost of its two cuts, which is the potential's less what the bare slabs gain in DFT. Band edges are those of the unstrained bulk crystals in HSE06, plus any spin–orbit shift from r²SCAN in VASP, lined up by the atoms' potentials in each slab's middle, and followed to the interface along any field there.", "check_against_measurements": {"summary": "The barriers were compared with published measurements on 249 pairs, whatever face was measured and with a pair's two barriers related by its measured gap, and were 0.45 eV off for electrons and 0.53 for holes (root mean square), with the largest misses on wide gaps. Their differences between two substrates under one metal beat predicting none, though for electrons only narrowly without the gaps of over 5 eV, but those between two metals on one substrate didn't: they were 0.44 eV off against 0.38, though 70% of those measured at 0.2 eV or more had the right sign. The works were compared with those of 62 pairs, mostly from liquid drops on ceramics or glass and then raised by 28% (the median by which the solid metals' calculated surface energies exceed their liquids' measured surface tensions), and were 0.76 J/m² too high on average, most of all on nitrides, SiC and diamond, and their differences were worse than predicting none (1.04 against 0.54 J/m²). The dipole is unchecked. Where two metals' barriers were calculated to differ by 0.65 eV or more, the measured difference was typically a third of that, so a ranking of metals is the calculation's, and may not hold in real contacts. The 25 electron barriers that were calculated at 0.6 eV or less, with 1.5 eV or more for holes, were 0.5 eV too low on average. About a fifth of the library was added after this comparison: most of its magnets, ordered alloys and semimetals, every crystal of over 24 atoms, and those with Pr, Nd or a noble gas. Eleven electron barriers with those metals, seven of them Cr's, were then 0.77 eV off, or 0.43 without Cr on BN, which was 2.2 eV too low. Three more were stopped unfinished.", "properties": {"electron barrier": {"bar": "missed, with an error in a change of substrate of 0.63 eV, against a bar of 0.40 and 1.31 for predicting no change", "least_change_taken_as_resolved": "0.65 eV"}, "hole barrier": {"bar": "missed, with an error in a change of substrate of 0.80 eV, against a bar of 0.40 and 1.71 for predicting no change", "least_change_taken_as_resolved": "0.8 eV"}}, "failed": {"a barrier's change between two metals on one substrate": "an error of 0.44 eV, against a bar of 0.40 and 0.38 for predicting no change", "work of separation": "an error in a change of 1.04 J/m², against a bar of 0.45 and 0.54 for predicting no change"}}, "known_limit": "Against measurements of liquid metals on crystals with a gap, this method's works of separation did worse than predicting no change. They are those of ideal, clean faces, and can be many times the measured ones, above all on diamond, SiC and nitrides.", "warnings": ["Nothing tests how far the two crystals would react in time, or whether this interface could be grown. Other faces, endings or oxygen contents can give very different values."], "caution": "Some of these results are doubtful; see the notes after them.", "substrate": {"formula": "BaSe3", "space_group": "P-42_1m", "lattice_lengths_A": [7.308, 7.308, 4.229], "face": "(101)", "cells_in_the_ending": 1, "outer_planes_before_relaxing": "Se, Ba at 0.6 Å, Se₂ at 1.3 Å, Se₂ at 1.8 Å", "on_the_relaxed_bare_face": "each element's outermost atom lies at a depth of 0.0 Å for Se and 0.9 Å for Ba", "hse06_gap_eV": 1.86, "r2scan_rvv10_gap_without_spin_orbit_coupling_eV": 1.33, "spin_orbit_coupling_included": true, "bare_ionisation_energy_eV": 5.14, "bare_electron_affinity_eV": 3.29}, "film": {"formula": "MoC", "space_group": "P-6m2", "lattice_lengths_A": [2.909, 2.909, 2.82], "face": "(10-11)", "cells_in_the_ending": 1, "outer_planes_before_relaxing": "Mo, C at 0.3 Å, Mo at 1.9 Å, C at 2.2 Å", "on_the_relaxed_bare_face": "each element's outermost atom lies at a depth of 0.0 Å for Mo and 0.3 Å for C", "note": "The lattice lengths are the unstrained crystal's, and the bare levels the strained film's.", "bare_work_function_eV": 4.05}, "fit": "6 cells of MoC(10-11) on 1 of BaSe₃(101), with [10-1-2] along [010], in 61.7 Å² and 140 atoms; the film is strained by −3.2% and −3.4% in the plane and +2.5% along its normal", "values": {"electron_barrier_eV": 1.0, "hole_barrier_eV": 0.86, "work_of_separation_J_per_m2": 2.38, "shortest_distance_across_A": 2.47, "interface_dipole_eV": -0.24}, "standard_errors": {}, "definitions": {"electron_barrier_eV": "The substrate's conduction edge less the Fermi level.", "hole_barrier_eV": "The Fermi level less the substrate's valence edge.", "work_of_separation_J_per_m2": "The energy to part the interface into two relaxed slabs, with the film still strained.", "shortest_distance_across_A": "The shortest distance between an atom of the substrate and one of the film.", "interface_dipole_eV": "How far joining raises the film's levels against the substrate's, from where a common vacuum level puts them."}, "search": ["the learned potential PET-MAD, with D3's dispersion, relaxed 32 placings, and has a work of separation of 2.48 J/m² for this one", "BaSe₃ ends, before relaxing and in one cell of its face, in Se, Ba at 0.6 Å, Se₂ at 1.3 Å, Se₂ at 1.8 Å", "MoC ends, before relaxing and in one cell of its face, in Mo, C at 0.3 Å, Mo at 1.9 Å, C at 2.2 Å"], "other_endings": [], "bonding": "shortest distance across 2.47 Å (Mo–Se, the film's atom first); contacts within 1.17 times their covalent radii and 0.7 Å of both atoms' shortest: Mo–Se 16.2 per nm² at 2.47–2.66 Å", "structure": {"cell_A": [[7.308, 0.0, 0.0], [0.0, 8.443, 0.0], [0.0, 0.0, 53.76]], "symbols": "Se Ba Se Se Se Se Ba Se Se Ba Se Se Se Se Ba Se Se Ba Se Se Se Se Ba Se Se Ba Se Se Se Se Ba Se Se Ba Se Se Se Se Ba Se Se Ba Se Se Se Se Ba Se Se Ba Se Se Se Se Ba Se C Mo C Mo C Mo C Mo C Mo C Mo C Mo C Mo C Mo C Mo C Mo C Mo C Mo C Mo C Mo C Mo C Mo C Mo C Mo C Mo C Mo C Mo C Mo C Mo C Mo C Mo C Mo C Mo C Mo C Mo C Mo C Mo C Mo C Mo C Mo C Mo C Mo C Mo C Mo C Mo C Mo C Mo", "substrate_atoms": 56, "positions_from_the_learned_potential_A": [[5.03, 3.91, 7.34], [3.7, 1.1, 8.29], [0.08, 0.68, 8.7], [2.34, 6.42, 8.72], [5.89, 7.32, 9.06], [3.75, 4.55, 9.22], [7.25, 4.4, 9.81], [1.4, 1.34, 10.56], [5.09, 1.93, 11.12], [3.64, 7.37, 11.72], [7.3, 7.07, 12.36], [2.25, 4.38, 12.47], [5.91, 5.19, 12.8], [3.65, 2.51, 12.92], [0.0, 2.15, 13.55], [1.4, 7.61, 14.2], [5.05, 8.29, 14.73], [3.65, 5.31, 15.38], [0.0, 4.95, 16.0], [2.26, 2.27, 16.13], [5.91, 3.07, 16.46], [3.65, 0.39, 16.58], [0.0, 0.03, 17.21], [1.4, 5.49, 17.86], [5.05, 6.17, 18.39], [3.65, 3.19, 19.04], [0.0, 2.83, 19.66], [2.26, 0.15, 19.79], [5.91, 0.95, 20.12], [3.65, 6.72, 20.24], [0.0, 6.35, 20.87], [1.4, 3.37, 21.52], [5.05, 4.06, 22.05], [3.65, 1.07, 22.7], [0.0, 0.71, 23.32], [2.26, 6.48, 23.45], [5.91, 7.28, 23.78], [3.65, 4.6, 23.9], [0.0, 4.24, 24.53], [1.4, 1.25, 25.18], [5.05, 1.94, 25.71], [3.65, 7.4, 26.36], [0.0, 7.04, 26.98], [2.2, 4.36, 27.18], [5.92, 5.16, 27.49], [3.63, 2.47, 27.57], [7.14, 1.95, 28.03], [1.48, 7.67, 28.78], [4.78, 0.0, 29.38], [3.75, 5.48, 29.96], [5.82, 5.64, 32.61], [2.0, 4.07, 32.55], [5.72, 2.47, 32.6], [2.42, 1.28, 32.61], [7.0, 8.26, 31.51], [2.4, 6.9, 32.61], [6.46, 8.3, 46.42], [0.66, 6.89, 46.16], [1.18, 8.3, 44.57], [6.39, 8.3, 44.28], [6.87, 6.89, 42.67], [1.12, 8.3, 42.36], [1.58, 6.89, 40.77], [6.79, 6.89, 40.44], [7.26, 8.3, 38.86], [1.51, 6.89, 38.54], [5.62, 6.88, 36.95], [7.2, 8.3, 36.61], [0.36, 6.9, 35.07], [1.9, 5.48, 34.63], [2.8, 1.26, 46.42], [4.32, 8.3, 46.16], [4.83, 1.26, 44.57], [2.74, 1.26, 44.28], [3.21, 8.3, 42.67], [4.77, 1.26, 42.36], [5.23, 8.3, 40.77], [3.14, 8.3, 40.44], [3.6, 1.26, 38.85], [5.16, 8.3, 38.54], [1.97, 8.3, 36.95], [3.53, 1.26, 36.61], [4.01, 8.3, 35.1], [5.56, 6.91, 34.72], [6.46, 2.67, 46.42], [0.66, 1.26, 46.16], [1.18, 2.67, 44.57], [6.39, 2.67, 44.28], [6.87, 1.26, 42.67], [1.12, 2.67, 42.36], [1.58, 1.26, 40.77], [6.79, 1.26, 40.44], [7.26, 2.67, 38.85], [1.51, 1.26, 38.54], [5.62, 1.27, 36.95], [7.19, 2.67, 36.59], [0.35, 1.25, 35.08], [1.9, 8.3, 34.65], [2.8, 4.08, 46.42], [4.32, 2.67, 46.16], [4.83, 4.08, 44.57], [2.74, 4.08, 44.28], [3.21, 2.67, 42.67], [4.77, 4.08, 42.36], [5.23, 2.67, 40.77], [3.14, 2.67, 40.44], [3.6, 4.08, 38.85], [5.17, 2.67, 38.53], [1.96, 2.67, 36.95], [3.54, 4.08, 36.6], [3.98, 2.67, 35.1], [5.56, 1.24, 34.71], [6.46, 5.49, 46.42], [0.66, 4.08, 46.16], [1.18, 5.48, 44.57], [6.39, 5.48, 44.28], [6.87, 4.08, 42.67], [1.12, 5.48, 42.36], [1.58, 4.08, 40.77], [6.79, 4.08, 40.44], [7.26, 5.48, 38.85], [1.51, 4.08, 38.53], [5.62, 4.08, 36.93], [7.2, 5.48, 36.59], [0.32, 4.07, 35.08], [1.91, 2.67, 34.63], [2.8, 6.89, 46.42], [4.32, 5.49, 46.16], [4.83, 6.89, 44.57], [2.74, 6.89, 44.28], [3.21, 5.48, 42.67], [4.77, 6.89, 42.36], [5.23, 5.48, 40.77], [3.14, 5.48, 40.44], [3.6, 6.89, 38.85], [5.17, 5.48, 38.53], [1.96, 5.48, 36.94], [3.53, 6.89, 36.61], [3.99, 5.48, 35.09], [5.55, 4.07, 34.59]], "relaxed_positions_A": [[5.03, 3.91, 7.34], [3.7, 1.1, 8.29], [0.08, 0.68, 8.7], [2.34, 6.42, 8.72], [5.89, 7.32, 9.06], [3.75, 4.55, 9.22], [7.25, 4.4, 9.81], [1.4, 1.34, 10.56], [5.09, 1.93, 11.12], [3.64, 7.37, 11.72], [7.3, 7.07, 12.36], [2.25, 4.38, 12.47], [5.91, 5.19, 12.8], [3.65, 2.51, 12.92], [0.0, 2.15, 13.55], [1.4, 7.61, 14.2], [5.05, 8.29, 14.73], [3.65, 5.31, 15.38], [0.0, 4.95, 16.0], [2.26, 2.27, 16.13], [5.91, 3.07, 16.46], [3.65, 0.39, 16.58], [0.0, 0.03, 17.21], [1.4, 5.49, 17.86], [5.05, 6.17, 18.39], [3.65, 3.19, 19.04], [0.0, 2.83, 19.66], [2.26, 0.15, 19.79], [5.91, 0.95, 20.12], [3.65, 6.72, 20.24], [0.0, 6.35, 20.87], [1.4, 3.37, 21.52], [5.05, 4.06, 22.05], [3.65, 1.07, 22.7], [0.0, 0.71, 23.32], [2.26, 6.48, 23.45], [5.91, 7.28, 23.78], [3.65, 4.6, 23.9], [0.0, 4.24, 24.53], [1.4, 1.25, 25.18], [5.05, 1.94, 25.71], [3.65, 7.4, 26.36], [0.0, 7.04, 26.98], [2.21, 4.33, 27.24], [5.94, 5.16, 27.48], [3.66, 2.43, 27.61], [7.15, 1.97, 28.04], [1.49, 7.65, 28.76], [4.77, 0.03, 29.35], [3.8, 5.47, 29.97], [5.89, 5.64, 32.63], [2.14, 4.03, 32.54], [5.84, 2.46, 32.63], [2.46, 1.27, 32.58], [7.03, 8.25, 31.48], [2.42, 6.89, 32.62], [6.39, 8.28, 46.43], [0.6, 6.87, 46.17], [1.11, 8.28, 44.58], [6.32, 8.28, 44.29], [6.8, 6.87, 42.68], [1.05, 8.28, 42.37], [1.51, 6.87, 40.78], [6.73, 6.87, 40.46], [7.19, 8.28, 38.86], [1.45, 6.87, 38.55], [5.56, 6.87, 36.96], [7.14, 8.28, 36.66], [0.3, 6.89, 35.1], [1.87, 5.46, 34.68], [2.73, 1.25, 46.43], [4.25, 8.28, 46.17], [4.76, 1.24, 44.58], [2.67, 1.24, 44.29], [3.15, 8.28, 42.68], [4.7, 1.24, 42.37], [5.16, 8.28, 40.78], [3.07, 8.28, 40.46], [3.54, 1.25, 38.86], [5.1, 8.28, 38.55], [1.91, 8.28, 36.95], [3.48, 1.25, 36.63], [3.98, 8.28, 35.13], [5.52, 6.92, 34.73], [6.39, 2.65, 46.43], [0.6, 1.25, 46.17], [1.11, 2.65, 44.58], [6.32, 2.65, 44.29], [6.8, 1.24, 42.68], [1.05, 2.65, 42.37], [1.51, 1.25, 40.78], [6.73, 1.24, 40.46], [7.2, 2.65, 38.86], [1.45, 1.25, 38.55], [5.56, 1.25, 36.96], [7.14, 2.65, 36.62], [0.29, 1.22, 35.1], [1.84, 8.29, 34.73], [2.73, 4.06, 46.43], [4.25, 2.65, 46.17], [4.76, 4.06, 44.58], [2.67, 4.06, 44.29], [3.15, 2.65, 42.68], [4.7, 4.06, 42.37], [5.16, 2.65, 40.78], [3.07, 2.65, 40.46], [3.54, 4.06, 38.85], [5.11, 2.65, 38.54], [1.9, 2.65, 36.94], [3.49, 4.06, 36.61], [3.94, 2.65, 35.12], [5.52, 1.2, 34.73], [6.39, 5.47, 46.43], [0.6, 4.06, 46.17], [1.11, 5.47, 44.58], [6.32, 5.47, 44.29], [6.8, 4.06, 42.68], [1.05, 5.47, 42.37], [1.51, 4.06, 40.78], [6.73, 4.06, 40.46], [7.2, 5.46, 38.86], [1.46, 4.06, 38.55], [5.56, 4.06, 36.93], [7.14, 5.47, 36.62], [0.27, 4.06, 35.1], [1.86, 2.65, 34.69], [2.73, 6.88, 46.43], [4.25, 5.47, 46.17], [4.76, 6.87, 44.58], [2.67, 6.87, 44.29], [3.15, 5.46, 42.68], [4.7, 6.87, 42.37], [5.16, 5.47, 40.78], [3.07, 5.47, 40.46], [3.54, 6.87, 38.86], [5.11, 5.46, 38.54], [1.9, 5.46, 36.95], [3.48, 6.87, 36.63], [3.94, 5.47, 35.11], [5.51, 4.05, 34.64]], "largest_force_eV_per_A": 0.077}, "notes_on_the_results": {"warnings": ["The joined cell has rearranged, moving an atom of Se in BaSe₃ by 2.5 Å, and another search could end elsewhere.", "The crystals have begun to react or mix, and the values include that. These atoms have lost at least half of their shortest bonds to their own crystal, and are bonded to the other: 2 Se of BaSe₃ (from Se to Mo)."]}, "run_times": ["structure search with the learned potential PET-MAD and D3 (140 atoms): 287 s on 16 vCPUs (AMD EPYC).", "r²SCAN+rVV10 potentials and edges of a bulk crystal in our DFT code (8 atoms): 6 s on 16 vCPUs (AMD EPYC).", "HSE06 band edges of a bulk crystal in our DFT code (8 atoms): 23 s on 16 vCPUs (AMD EPYC).", "r²SCAN+rVV10 relaxation of a slab in our DFT code, 3 runs (56 to 140 atoms): 82 to 627 s each on 16 vCPUs (AMD EPYC, Intel Xeon).", "r²SCAN+rVV10 single point of a slab in our DFT code, 3 runs (56 to 140 atoms): 73 to 515 s each on 16 vCPUs (AMD EPYC, Intel Xeon)."]}